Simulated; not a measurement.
{"material": "amorphous Al₆₆Si₂₃Ta₁₁ oxide", "family": "silicate, aluminate and oxynitride glasses", "design": {"Al": 66, "Mg": 0, "Sr": 0, "La": 0, "Y": 0, "Sc": 0, "Ta": 11, "Ti": 0, "nitrogen": 0}, "nominal_atomic_percent": {"Al": 24.22, "Si": 8.44, "Ta": 4.04, "O": 63.3}, "method": "One small cell of this glass, which a learned potential quenched from the melt. r²SCAN in the DFT code relaxed the atoms without spin, in a cell whose volume the potential had set, and HSE06 was run on the result. A gap lies between a cell's highest filled and lowest empty levels at Γ, so tail and defect states count. The formation energy is from the elements' crystals and O₂ and N₂ molecules, with no correction. The quench is many orders of magnitude faster than any real melt's, and the glass has no hydrogen or pores, so a deposited film may be denser or lighter. This composition may crystallise or unmix when it is really melted.", "check_against_measurements": "None of these values has been checked against measurements.", "atoms_in_the_cell": {"Al": 19, "O": 50, "Si": 7, "Ta": 3}, "shows_crystalline_order": false, "formation_energy_ev_per_atom": -3.039, "r2scan_gap_ev": 3.805, "hse06_gap_ev": 5.001, "relaxation": {"converged": true, "steps": 9, "energy_change_ev": -0.131, "largest_force_left_ev_per_angstrom": 0.017}, "structure_from_the_learned_potential": {"cubic_cell_side_angstrom": 10.072, "positions_angstrom": {"Al": [[3.2, 3.249, 5.002], [0.336, 7.357, 0.445], [9.957, 7.248, 3.492], [6.583, 3.594, 4.679], [2.857, 0.676, 6.266], [6.916, 6.486, 3.653], [0.381, 4.229, 9.628], [5.268, 2.195, 6.862], [0.3, 6.736, 7.772], [4.091, 5.17, 0.204], [7.776, 8.499, 8.575], [7.66, 1.046, 6.612], [5.523, 6.856, 8.483], [9.97, 9.947, 7.75], [3.388, 7.666, 0.951], [4.738, 0.188, 1.802], [4.3, 5.796, 5.244], [3.977, 8.064, 3.963], [2.112, 5.62, 2.906]], "O": [[8.707, 4.289, 0.068], [4.125, 1.786, 5.548], [2.928, 4.687, 6.078], [1.646, 7.216, 6.751], [2.972, 5.14, 8.892], [3.973, 8.675, 2.312], [0.646, 0.543, 9.17], [1.977, 8.435, 0.205], [1.973, 0.893, 1.302], [9.605, 3.602, 5.594], [8.197, 7.721, 3.336], [5.83, 8.607, 8.132], [8.668, 0.509, 2.786], [6.176, 1.035, 7.864], [0.552, 5.988, 9.374], [7.213, 0.41, 5.036], [6.966, 2.512, 3.384], [0.683, 8.404, 4.459], [6.827, 2.729, 6.193], [6.356, 9.989, 2.541], [9.723, 8.189, 8.626], [5.795, 5.098, 9.638], [1.23, 3.592, 0.95], [1.776, 2.217, 5.952], [6.7, 5.734, 2.091], [0.644, 3.553, 8.046], [2.45, 3.826, 3.407], [1.293, 9.779, 6.616], [3.021, 6.56, 4.171], [10.047, 9.135, 1.229], [4.007, 3.496, 0.782], [4.008, 1.515, 2.652], [0.874, 6.731, 2.11], [8.618, 7.153, 0.903], [3.252, 5.986, 1.581], [4.811, 0.099, 0.064], [7.538, 9.401, 0.034], [3.143, 9.066, 5.206], [7.312, 6.789, 8.78], [0.052, 5.679, 4.208], [4.473, 7.119, 9.836], [4.475, 3.385, 7.759], [4.931, 4.237, 4.663], [9.416, 1.512, 6.958], [3.764, 0.306, 7.72], [5.432, 7.087, 4.437], [9.204, 5.996, 6.714], [8.264, 9.577, 7.31], [7.603, 5.147, 4.71], [4.736, 6.02, 7.062]], "Si": [[0.378, 2.752, 6.696], [1.194, 9.915, 0.401], [3.682, 4.74, 7.545], [9.175, 5.125, 5.384], [1.65, 8.435, 5.721], [7.273, 0.957, 3.549], [5.101, 10.026, 8.555]], "Ta": [[8.147, 9.069, 1.73], [2.715, 2.66, 1.752], [7.466, 5.605, 0.353]]}}, "structure_relaxed_by_dft": {"cubic_cell_side_angstrom": 10.072, "positions_angstrom": {"Al": [[3.196, 3.235, 5.04], [0.303, 7.377, 0.415], [9.951, 7.28, 3.484], [6.604, 3.596, 4.647], [2.846, 0.681, 6.324], [6.929, 6.501, 3.661], [0.353, 4.221, 9.655], [5.304, 2.236, 6.86], [0.309, 6.726, 7.775], [4.085, 5.177, 0.237], [7.766, 8.47, 8.549], [7.657, 1.011, 6.563], [5.511, 6.845, 8.503], [9.95, 9.939, 7.753], [3.36, 7.67, 0.965], [4.746, 0.198, 1.792], [4.305, 5.783, 5.264], [3.967, 8.051, 3.969], [2.057, 5.623, 2.94]], "O": [[8.685, 4.297, 0.109], [4.119, 1.78, 5.592], [2.951, 4.673, 6.108], [1.643, 7.214, 6.751], [2.986, 5.135, 8.912], [3.979, 8.68, 2.32], [0.598, 0.548, 9.18], [1.958, 8.454, 0.206], [1.998, 0.904, 1.275], [9.635, 3.604, 5.571], [8.202, 7.729, 3.33], [5.82, 8.595, 8.127], [8.7, 0.563, 2.674], [6.155, 1.008, 7.804], [0.538, 5.981, 9.378], [7.296, 0.406, 4.957], [6.979, 2.531, 3.342], [0.677, 8.41, 4.474], [6.85, 2.707, 6.147], [6.399, 9.995, 2.489], [9.721, 8.182, 8.623], [5.775, 5.077, 9.644], [1.256, 3.59, 0.942], [1.772, 2.224, 5.997], [6.689, 5.753, 2.108], [0.595, 3.553, 8.06], [2.449, 3.823, 3.444], [1.285, 9.774, 6.625], [3.013, 6.55, 4.195], [10.029, 9.139, 1.226], [3.992, 3.495, 0.839], [4.017, 1.509, 2.657], [0.865, 6.769, 2.101], [8.594, 7.16, 0.876], [3.212, 5.988, 1.604], [4.842, 0.096, 0.062], [7.556, 9.409, 10.07], [3.145, 9.057, 5.219], [7.296, 6.767, 8.777], [0.114, 5.689, 4.183], [4.475, 7.114, 9.876], [4.498, 3.381, 7.791], [4.951, 4.231, 4.682], [9.403, 1.502, 6.956], [3.715, 0.262, 7.773], [5.433, 7.087, 4.451], [9.225, 6.012, 6.679], [8.261, 9.542, 7.275], [7.639, 5.147, 4.692], [4.741, 6.008, 7.077]], "Si": [[0.353, 2.747, 6.708], [1.184, 9.939, 0.404], [3.7, 4.728, 7.576], [9.217, 5.132, 5.354], [1.65, 8.441, 5.73], [7.33, 0.982, 3.481], [5.088, 10.014, 8.544]], "Ta": [[8.135, 9.08, 1.689], [2.711, 2.671, 1.798], [7.435, 5.605, 0.364]]}}, "run_times": ["a learned potential's quench at 7 K/ps in LAMMPS, 4 melts to a run, 4 runs (398 to 403 atoms): 2,978 to 4,838 s each on 4 vCPUs (AMD EPYC).", "a learned potential's quench of 6 small cells in LAMMPS (79 atoms): 306 s on 4 vCPUs (AMD EPYC).", "r²SCAN relaxation, 6 runs (79 to 82 atoms): 27 to 90 s each on 16 vCPUs (AMD EPYC, Intel Xeon).", "r²SCAN single point, 6 runs (79 to 82 atoms): 7 to 13 s each on 16 vCPUs (Intel Xeon).", "HSE06 single point, 6 runs (79 to 82 atoms): 23 to 41 s each on 16 vCPUs (Intel Xeon)."]}